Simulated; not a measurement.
{"formula": "BaTa8O14", "space_group": "Pbam", "property": "Bader charges", "method": {"name": "r²SCAN, with Bader's analysis of the density", "program": "our DFT code", "known_error": "In our tests on over 100 crystals, our DFT code's and VASP's mean charges of an element differed by 0.01 e in the median, and by about 0.3 e at most, in perchlorates, where our DFT code's match a calculation with all the electrons."}, "notes": ["Sites are numbered by element in the order of the structure's list, and are given only where an element's atoms differ by 0.05 e or more.", "A Bader charge is not an oxidation state: in a salt it's usually smaller, and in an alloy it also counts how the atoms share the space.", "Our own script averages the atoms' charges, and gives any maximum of the density on a bond between two like atoms of a non-metal or metalloid to those atoms.", "The values leave out spin–orbit coupling."], "caution": "The crystal's structure or ground state is in some doubt; see the notes after the results.", "structure": {"cell": {"a": 9.378, "b": 10.259, "c": 5.953}, "sites": [["Ba", "2a", 0, 0, 0], ["Ta", "4g", 0.1182, 0.3363, 0], ["Ta", "4h", 0.118, 0.8369, 0.5], ["Ta", "8i", 0.1231, 0.5757, 0.2296], ["O", "2b", 0, 0, 0.5], ["O", "2d", 0, 0.5, 0.5], ["O", "4g", 0.2422, 0.1572, 0], ["O", "4h", 0.2294, 0.677, 0.5], ["O", "8i", 0.0062, 0.7541, 0.2486], ["O", "8i", 0.243, 0.9124, 0.2529]], "relaxed_in": "r²SCAN", "starting_structure": "a guess, made by putting other elements into another crystal's structure, and relaxing or resizing it with learned potentials"}, "values": {"mean_charges_e": {"Ba": 1.63, "Ta": 2.08, "O": -1.31}, "charges_of_unlike_sites_e": {"Ta1": 1.8, "Ta2": 2.97, "Ta3": 1.78, "O1": -1.3, "O2": -1.35, "O3": -1.32, "O4": -1.26, "O5": -1.3, "O6": -1.32}, "mean_basin_volumes_Å3": {"Ba": 21.6, "Ta": 11.2, "O": 12.5}}, "ground_state": {"method": "r²SCAN", "program": "our DFT code", "energy_above_hull_meV_per_atom": 0, "magnetic_order": "none"}, "notes_on_the_results": {"notes": ["The remaining notes are on the crystal's structure and ground state.", "In r²SCAN, a gap as narrow as this crystal's is often half the real one, or less."]}, "run_times": {"this_property": ["Our DFT code, r²SCAN single point with Bader charges (46 atoms, 72 k-points): 62 s on 16 vCPUs (Intel Xeon)."]}}